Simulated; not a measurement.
{"series": "Adsorption of ClF3 on Si₀.₅Ge₀.₅(100)", "what_changes": "how the surface is ended", "about": "These values are gathered from the members' own records, and the series may have further members that aren't given here. A pair of members is compared in the methods that have both. The methods disagree on it if two put it in opposite orders, each by more than any stated margin, and it's otherwise too close to tell if one is within that margin. Signs are counted likewise. A percentage is null where the mean size is within the margin. Agreement between methods doesn't show that they're right.", "quantities": [{"quantity": "adsorption energy, in eV", "methods_and_checks": ["Plane-wave PAW DFT, with one adsorbate in a periodic slab's cell. A learned potential proposed the poses, r²SCAN+rVV10 relaxed the best, and the other functionals took its lowest structure, which they relaxed again on metals and left as it was elsewhere, so another form may be lower in them. Each value is for the lowest structure found in which the adsorbate stays whole, counted from the clean slab and the free adsorbate, and is negative for binding. A member that reacted in every start, or in effect in its lowest structure, is missing. Reactions weren't searched for and no barrier was calculated, so a member with no remark on a lower product may be only metastable too. Members can also differ in their cell, as each one's coverage shows, and unlike surfaces in their slab's thickness and in how fully they're ended."], "members": [{"member": "Si₀.₅Ge₀.₅(100)-(2×1), with one Cl on each dimer atom", "note": "0.8 per nm²; Cl partly bonded to the surface's Cl at 2.67 Å; the search also met a lower product of a reaction, at -10.65 eV in r²SCAN+rVV10; its class is unchecked against measurements", "r²SCAN+rVV10": -0.48, "rev-vdW-DF2": -0.46, "RPBE-D3": -0.2, "HSE06-D3": -0.23, "ωB97M-V": -0.32}, {"member": "Si₀.₅Ge₀.₅(100)-(2×1), with one H on each dimer atom", "note": "0.8 per nm²; Cl partly bonded to the surface's H at 1.71 Å; the search also met a lower product of a reaction, at -10.01 eV in r²SCAN+rVV10; its class is unchecked against measurements", "r²SCAN+rVV10": -0.55, "rev-vdW-DF2": -0.66, "RPBE-D3": -0.54, "HSE06-D3": -0.25, "ωB97M-V": 0.09}, {"member": "Si₀.₅Ge₀.₅(100), with OH on each dimer's Si and H on its Ge, on alternate sides of the row", "note": "0.8 per nm²; Cl bonded to the surface's H at 1.61 Å, hydrogen-bonded; the search also met a lower product of a reaction, at -11.49 eV in r²SCAN+rVV10; its class is unchecked against measurements", "r²SCAN+rVV10": -0.85, "rev-vdW-DF2": -0.97, "RPBE-D3": -0.85, "HSE06-D3": -0.49, "ωB97M-V": -0.02}], "agreement": {"margin": 0.05, "all methods": {"on_each_member's_sign": {"agree": 1, "disagree": 1, "too_close_to_tell": 1}, "on_each_pair's_order": {"agree": 1, "disagree": 2}}, "rev-vdW-DF2 against r²SCAN+rVV10": {"on_each_member's_sign": {"agree": 3, "disagree": 0}, "on_each_pair's_order": {"agree": 3, "disagree": 0}, "mean_difference": -0.07, "mean_absolute_difference_as_percent_of_the_mean_size": 13.3, "mean_absolute_difference_in_changes_between_members_as_percent_of_their_mean_size": 37.8}, "RPBE-D3 against r²SCAN+rVV10": {"on_each_member's_sign": {"agree": 3, "disagree": 0}, "on_each_pair's_order": {"agree": 3, "disagree": 0}, "mean_difference": 0.0967, "mean_absolute_difference_as_percent_of_the_mean_size": 15.4, "mean_absolute_difference_in_changes_between_members_as_percent_of_their_mean_size": 75.7}, "HSE06-D3 against r²SCAN+rVV10": {"on_each_member's_sign": {"agree": 3, "disagree": 0}, "on_each_pair's_order": {"agree": 2, "disagree": 0, "too_close_to_tell": 1}, "mean_difference": 0.303, "mean_absolute_difference_as_percent_of_the_mean_size": 48.4, "mean_absolute_difference_in_changes_between_members_as_percent_of_their_mean_size": 29.7}, "ωB97M-V against r²SCAN+rVV10": {"on_each_member's_sign": {"agree": 1, "disagree": 1, "too_close_to_tell": 1}, "on_each_pair's_order": {"agree": 1, "disagree": 2}, "mean_difference": 0.543, "mean_absolute_difference_as_percent_of_the_mean_size": 86.7, "mean_absolute_difference_in_changes_between_members_as_percent_of_their_mean_size": 181.1}}}]}